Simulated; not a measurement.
{"series": "Adsorption of the compounds MCp2 on bare α-quartz SiO₂(0001), closed by siloxane bridges", "what_changes": "the central atom M", "about": "These values are gathered from the members' own records, and the series may have further members that aren't given here. A pair of members is compared in the methods that have both. The methods disagree on it if two put it in opposite orders, each by more than any stated margin, and it's otherwise too close to tell if one is within that margin. Signs are counted likewise. A percentage is null where the mean size is within the margin. Agreement between methods doesn't show that they're right.", "quantities": [{"quantity": "adsorption energy, in eV", "methods_and_checks": ["Plane-wave PAW DFT, with one adsorbate in a periodic slab's cell. A learned potential proposed the poses, r²SCAN+rVV10 relaxed the best, and the other functionals took its lowest structure, which they relaxed again on metals and left as it was elsewhere, so another form may be lower in them. Each value is for the lowest structure found in which the adsorbate stays whole, counted from the clean slab and the free adsorbate, and is negative for binding. A member that reacted in every start, or in effect in its lowest structure, is missing. Reactions weren't searched for and no barrier was calculated, so a member with no remark on a lower product may be only metastable too. Members can also differ in their cell, as each one's coverage shows, and unlike surfaces in their slab's thickness and in how fully they're ended."], "members": [{"member": "MgCp2", "note": "0.7 per nm²; no bond to the surface; its class is unchecked against measurements", "r²SCAN+rVV10": -0.44, "rev-vdW-DF2": -0.4, "RPBE-D3": -0.48, "HSE06-D3": -0.56, "ωB97M-V": -0.51}, {"member": "CoCp2", "note": "0.7 per nm²; no bond to the surface; its class is unchecked against measurements", "r²SCAN+rVV10": -0.43, "rev-vdW-DF2": -0.38, "RPBE-D3": -0.46, "HSE06-D3": -0.53, "ωB97M-V": -0.5}, {"member": "RuCp2", "note": "0.7 per nm²; no bond to the surface; its class is unchecked against measurements", "r²SCAN+rVV10": -0.45, "rev-vdW-DF2": -0.4, "RPBE-D3": -0.49, "HSE06-D3": -0.57, "ωB97M-V": -0.52}], "agreement": {"margin": 0.05, "all methods": {"on_each_member's_sign": {"agree": 3, "disagree": 0}, "on_each_pair's_order": {"agree": 0, "disagree": 0, "too_close_to_tell": 3}}, "rev-vdW-DF2 against r²SCAN+rVV10": {"on_each_member's_sign": {"agree": 3, "disagree": 0}, "on_each_pair's_order": {"agree": 0, "disagree": 0, "too_close_to_tell": 3}, "mean_difference": 0.0467, "mean_absolute_difference_as_percent_of_the_mean_size": 10.6, "mean_absolute_difference_in_changes_between_members_as_percent_of_their_mean_size": null}, "RPBE-D3 against r²SCAN+rVV10": {"on_each_member's_sign": {"agree": 3, "disagree": 0}, "on_each_pair's_order": {"agree": 0, "disagree": 0, "too_close_to_tell": 3}, "mean_difference": -0.0367, "mean_absolute_difference_as_percent_of_the_mean_size": 8.3, "mean_absolute_difference_in_changes_between_members_as_percent_of_their_mean_size": null}, "HSE06-D3 against r²SCAN+rVV10": {"on_each_member's_sign": {"agree": 3, "disagree": 0}, "on_each_pair's_order": {"agree": 0, "disagree": 0, "too_close_to_tell": 3}, "mean_difference": -0.113, "mean_absolute_difference_as_percent_of_the_mean_size": 25.8, "mean_absolute_difference_in_changes_between_members_as_percent_of_their_mean_size": null}, "ωB97M-V against r²SCAN+rVV10": {"on_each_member's_sign": {"agree": 3, "disagree": 0}, "on_each_pair's_order": {"agree": 0, "disagree": 0, "too_close_to_tell": 3}, "mean_difference": -0.07, "mean_absolute_difference_as_percent_of_the_mean_size": 15.9, "mean_absolute_difference_in_changes_between_members_as_percent_of_their_mean_size": null}}}]}